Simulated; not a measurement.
{"material": "P6₃/mmc Ti₃Al(0001) on P-3m1 Sm₂O₂S(0001)", "family": "metals on semiconductors and insulators", "design": {"substrate": "Sm2O2S", "film": "Ti3Al", "fit": 1}, "method": "One abrupt interface between two stoichiometric slabs in vacuum, at 0 K, with the film strained to the substrate. Indices are on the axes of each space group's standard setting. Each crystal was relaxed beforehand in r²SCAN+rVV10 in VASP. The learned potential PET-MAD ranked its faces and endings, and with D3 chose the arrangement, and but for magnetic metals and some other magnets set the film's thinning and inner displacements and each slab's far face, which DFT holds as they are. r²SCAN+rVV10 in our DFT code (PAW, 480 eV, dipole correction) relaxed up to 6 Å on each side of the interface, and the same atoms of each slab alone, for up to three pairs of endings. The values are those of the pair with the highest work of separation less the cost of its two cuts, which is the potential's less what the bare slabs gain in DFT. Band edges are those of the unstrained bulk crystals in HSE06, plus any spin–orbit shift from r²SCAN in VASP, lined up by the atoms' potentials in each slab's middle, and followed to the interface along any field there.", "check_against_measurements": {"summary": "The barriers were compared with published measurements on 249 pairs, whatever face was measured and with a pair's two barriers related by its measured gap, and were 0.45 eV off for electrons and 0.53 for holes (root mean square), with the largest misses on wide gaps. Their differences between two substrates under one metal beat predicting none, though for electrons only narrowly without the gaps of over 5 eV, but those between two metals on one substrate didn't: they were 0.44 eV off against 0.38, though 70% of those measured at 0.2 eV or more had the right sign. The works were compared with those of 62 pairs, mostly from liquid drops on ceramics or glass and then raised by 28% (the median by which the solid metals' calculated surface energies exceed their liquids' measured surface tensions), and were 0.76 J/m² too high on average, most of all on nitrides, SiC and diamond, and their differences were worse than predicting none (1.04 against 0.54 J/m²). The dipole is unchecked. Where two metals' barriers were calculated to differ by 0.65 eV or more, the measured difference was typically a third of that, so a ranking of metals is the calculation's, and may not hold in real contacts. The 25 electron barriers that were calculated at 0.6 eV or less, with 1.5 eV or more for holes, were 0.5 eV too low on average. About a fifth of the library was added after this comparison: most of its magnets, ordered alloys and semimetals, every crystal of over 24 atoms, and those with Pr, Nd or a noble gas. Eleven electron barriers with those metals, seven of them Cr's, were then 0.77 eV off, or 0.43 without Cr on BN, which was 2.2 eV too low. Three more were stopped unfinished.", "properties": {"electron barrier": {"bar": "missed, with an error in a change of substrate of 0.63 eV, against a bar of 0.40 and 1.31 for predicting no change", "least_change_taken_as_resolved": "0.65 eV"}, "hole barrier": {"bar": "missed, with an error in a change of substrate of 0.80 eV, against a bar of 0.40 and 1.71 for predicting no change", "least_change_taken_as_resolved": "0.8 eV"}}, "failed": {"a barrier's change between two metals on one substrate": "an error of 0.44 eV, against a bar of 0.40 and 0.38 for predicting no change", "work of separation": "an error in a change of 1.04 J/m², against a bar of 0.45 and 0.54 for predicting no change"}}, "known_limit": "Against measurements of liquid metals on crystals with a gap, this method's works of separation did worse than predicting no change. They are those of ideal, clean faces, and can be many times the measured ones, above all on diamond, SiC and nitrides. Where our DFT code holds a lanthanide's 4f shell in the core, it uses pslibrary's PAW files with an added f projector. That projector was set by agreement with VASP, so a repeat in VASP isn't wholly independent.", "warnings": ["The 4f electrons of Sm are held in the core, as for a trivalent atom, by pslibrary's PAW files with an added f projector that was set by agreement with VASP.", "Nothing tests how far the two crystals would react in time, or whether this interface could be grown. Other faces, endings or oxygen contents can give very different values."], "caution": "Some of these results are doubtful; see the notes after them.", "substrate": {"formula": "Sm2O2S", "space_group": "P-3m1", "lattice_lengths_A": [3.892, 3.892, 6.72], "face": "(0001)", "cells_in_the_ending": 1, "outer_planes_before_relaxing": "O, Sm at 0.6 Å, S at 2.5 Å", "on_the_relaxed_bare_face": "each element's outermost atom lies at a depth of 0.0 Å for O, 0.6 Å for Sm and 2.5 Å for S", "hse06_gap_eV": 3.93, "r2scan_rvv10_gap_without_spin_orbit_coupling_eV": 3.23, "spin_orbit_coupling_included": true, "bare_ionisation_energy_eV": 5.91, "bare_electron_affinity_eV": 1.98}, "film": {"formula": "Ti3Al", "space_group": "P6_3/mmc", "lattice_lengths_A": [5.74, 5.74, 4.624], "face": "(0001)", "cells_in_the_ending": 1, "outer_planes_before_relaxing": "Ti₃Al, Ti₃Al at 2.3 Å", "on_the_relaxed_bare_face": "each element's outermost atom lies at a depth of 0.0 Å for Al and 0.2 Å for Ti", "note": "The lattice lengths are the unstrained crystal's, and the bare levels the strained film's.", "bare_work_function_eV": 4.16}, "fit": "3 cells of Ti₃Al(0001) on 7 of Sm₂O₂S(0001), with [1-100] along [5-4-10], in 91.8 Å² and 165 atoms; the film is strained by +3.6% and +3.6% in the plane and −1.9% along its normal", "values": {"electron_barrier_eV": 0.55, "hole_barrier_eV": 3.38, "work_of_separation_J_per_m2": 2.04, "shortest_distance_across_A": 1.95, "interface_dipole_eV": 1.63}, "standard_errors": {}, "definitions": {"electron_barrier_eV": "The substrate's conduction edge less the Fermi level.", "hole_barrier_eV": "The Fermi level less the substrate's valence edge.", "work_of_separation_J_per_m2": "The energy to part the interface into two relaxed slabs, with the film still strained.", "shortest_distance_across_A": "The shortest distance between an atom of the substrate and one of the film.", "interface_dipole_eV": "How far joining raises the film's levels against the substrate's, from where a common vacuum level puts them."}, "search": ["the learned potential PET-MAD, with D3's dispersion, relaxed 32 placings, and has a work of separation of 2.32 J/m² for this one", "Sm₂O₂S ends, before relaxing and in one cell of its face, in O, Sm at 0.6 Å, S at 2.5 Å", "Ti₃Al ends, before relaxing and in one cell of its face, in Ti₃Al, Ti₃Al at 2.3 Å", "the potential has no spin, and was given Y in place of Sm"], "other_endings": [], "bonding": "shortest distance across 1.95 Å (Ti–O, the film's atom first); contacts within 1.17 times their covalent radii and 0.7 Å of both atoms' shortest: Ti–O 14.2 per nm² at 1.95–2.25 Å, Al–O 1.1 per nm² at 2.14 Å, Al–Sm 2.2 per nm² at 3.06–3.14 Å", "structure": {"cell_A": [[-1.946, 10.112, 0.0], [-7.784, -6.741, 0.0], [0.0, 0.0, 43.2]], "symbols": "O Sm S Sm O O Sm S Sm O O Sm S Sm O O Sm S Sm O O Sm S Sm O O Sm S Sm O O Sm S Sm O O Sm S Sm O O Sm S Sm O O Sm S Sm O O Sm S Sm O O Sm S Sm O O Sm S Sm O O Sm S Sm O O Sm S Sm O O Sm S Sm O O Sm S Sm O O Sm S Sm O O Sm S Sm O O Sm S Sm O O Sm S Sm O Ti Ti Ti Al Ti Ti Ti Al Ti Ti Ti Al Ti Ti Ti Al Ti Ti Ti Al Ti Ti Ti Al Ti Ti Ti Al Ti Ti Ti Al Ti Ti Ti Al Ti Ti Ti Al Ti Ti Ti Al Ti Ti Ti Al Ti Ti Ti Al Ti Ti Ti Al Ti Ti Ti Al", "substrate_atoms": 105, "positions_from_the_learned_potential_A": [[-5.84, -1.12, 7.05], [-3.89, -2.25, 7.61], [-5.84, -3.37, 9.46], [-5.84, -1.13, 11.3], [-3.89, -2.25, 11.84], [-5.84, -1.12, 13.57], [-3.89, -2.25, 14.18], [-5.84, -3.37, 16.07], [-5.84, -1.12, 17.96], [-3.89, -2.25, 18.56], [-5.84, -1.12, 20.29], [-3.91, -2.24, 20.77], [-5.92, -3.35, 22.68], [-5.83, -1.19, 24.5], [-3.8, -2.3, 24.95], [-7.78, 2.25, 7.05], [-5.84, 1.12, 7.61], [-7.79, 0.0, 9.46], [-7.79, 2.25, 11.3], [-5.84, 1.12, 11.84], [-7.78, 2.25, 13.57], [-5.84, 1.12, 14.18], [-7.78, -0.0, 16.07], [-7.78, 2.25, 17.96], [-5.84, 1.12, 18.56], [-7.78, 2.25, 20.29], [-5.84, 1.12, 20.78], [-7.73, -0.03, 22.65], [-7.82, 2.15, 24.42], [-7.11, 0.39, 25.67], [-3.89, 2.25, 7.05], [-1.95, 1.12, 7.61], [-3.89, 0.0, 9.46], [-3.9, 2.25, 11.3], [-1.95, 1.12, 11.84], [-3.89, 2.25, 13.57], [-1.95, 1.12, 14.18], [-3.89, -0.0, 16.07], [-3.89, 2.25, 17.96], [-1.95, 1.12, 18.56], [-3.89, 2.25, 20.29], [-1.94, 1.13, 20.78], [-4.01, 0.03, 22.69], [-3.83, 2.22, 24.49], [-2.01, 0.95, 24.9], [-5.84, 5.62, 7.05], [-3.89, 4.49, 7.61], [-5.84, 3.37, 9.46], [-5.84, 5.62, 11.3], [-3.89, 4.49, 11.84], [-5.84, 5.62, 13.57], [-3.89, 4.49, 14.18], [-5.84, 3.37, 16.07], [-5.84, 5.62, 17.96], [-3.89, 4.49, 18.56], [-5.84, 5.62, 20.29], [-3.89, 4.49, 20.78], [-5.84, 3.37, 22.75], [-5.88, 5.74, 24.28], [-5.78, 2.95, 25.93], [-7.78, -4.5, 7.05], [-7.79, 4.49, 7.61], [-0.0, 0.0, 9.46], [-7.79, -4.5, 11.3], [-7.78, 4.49, 11.84], [-7.78, -4.49, 13.57], [-7.78, 4.49, 14.18], [0.0, 0.0, 16.07], [-7.78, -4.49, 17.96], [-7.78, 4.49, 18.56], [-7.78, -4.49, 20.29], [-7.78, 4.5, 20.78], [-9.65, 3.41, 22.67], [-7.88, -4.55, 24.51], [-5.75, -4.73, 25.63], [-1.95, 5.62, 7.05], [-7.79, -2.25, 7.61], [-1.95, 3.37, 9.46], [-1.95, 5.62, 11.3], [-7.78, -2.25, 11.84], [-1.95, 5.62, 13.57], [-7.78, -2.25, 14.18], [-1.95, 3.37, 16.07], [-1.95, 5.62, 17.96], [-7.78, -2.25, 18.56], [-1.95, 5.62, 20.29], [-7.79, -2.24, 20.77], [-1.96, 3.41, 22.75], [-1.8, 5.72, 24.42], [-7.75, -2.43, 25.59], [-1.95, -1.12, 7.05], [-1.95, 7.86, 7.61], [-3.89, 6.74, 9.46], [-1.95, -1.13, 11.3], [-1.95, 7.86, 11.84], [-1.95, -1.12, 13.57], [-1.95, 7.86, 14.18], [-3.89, 6.74, 16.07], [-1.95, -1.12, 17.96], [-1.95, 7.86, 18.56], [-1.95, -1.12, 20.29], [-1.93, 7.86, 20.77], [-3.84, 6.65, 22.62], [-1.95, -1.18, 24.23], [-2.0, 7.9, 24.93], [-2.1, 8.1, 36.04], [-8.08, -0.72, 36.04], [-7.17, 1.89, 36.03], [-3.19, 5.34, 36.15], [-1.6, 4.78, 33.88], [-3.51, 6.99, 33.87], [-4.47, 4.23, 33.88], [-8.38, 0.84, 33.8], [-2.19, 8.13, 31.57], [-8.06, -0.81, 31.57], [-7.11, 1.94, 31.57], [-3.19, 5.33, 31.57], [-1.66, 4.8, 29.27], [-3.55, 7.0, 29.33], [-4.51, 4.28, 29.34], [-8.43, 0.82, 29.28], [-2.28, 8.06, 26.87], [-7.94, -0.83, 27.06], [-6.98, 1.84, 27.2], [-3.42, 5.39, 27.03], [-4.04, 2.48, 36.04], [-2.24, 0.4, 36.04], [-1.33, 3.01, 36.03], [-5.14, -0.28, 36.15], [-3.55, -0.84, 33.88], [-5.46, 1.37, 33.87], [-6.42, -1.39, 33.88], [-2.55, 1.96, 33.8], [-4.13, 2.51, 31.57], [-2.22, 0.31, 31.57], [-1.28, 3.07, 31.57], [-5.14, -0.28, 31.57], [-3.46, -0.81, 29.37], [-5.49, 1.35, 29.39], [-6.39, -1.4, 29.24], [-2.49, 1.96, 29.33], [-4.22, 2.62, 27.35], [-2.12, 0.63, 26.82], [-1.35, 3.31, 27.13], [-4.88, -0.17, 27.24], [-5.99, -3.13, 36.04], [-6.13, 4.9, 36.04], [-3.28, -2.61, 36.03], [-7.08, -5.9, 36.15], [-7.44, 3.66, 33.88], [-7.41, -4.24, 33.87], [-0.58, -0.27, 33.88], [-4.49, -3.66, 33.8], [-6.08, -3.11, 31.57], [-6.12, 4.81, 31.57], [-3.22, -2.55, 31.57], [-7.09, -5.9, 31.57], [-7.43, 3.67, 29.31], [-7.39, -4.26, 29.23], [-0.59, -0.31, 29.36], [-4.51, -3.63, 29.23], [-6.17, -3.22, 26.98], [-6.27, 4.68, 27.06], [-3.3, -2.44, 26.88], [-7.11, -6.14, 27.14]], "relaxed_positions_A": [[-5.84, -1.12, 7.05], [-3.89, -2.25, 7.61], [-5.84, -3.37, 9.46], [-5.84, -1.13, 11.3], [-3.89, -2.25, 11.84], [-5.84, -1.12, 13.57], [-3.89, -2.25, 14.18], [-5.84, -3.37, 16.07], [-5.84, -1.12, 17.96], [-3.89, -2.25, 18.56], [-5.84, -1.12, 20.29], [-3.9, -2.25, 20.9], [-5.86, -3.38, 22.84], [-5.82, -1.14, 24.7], [-3.84, -2.32, 25.26], [-7.78, 2.25, 7.05], [-5.84, 1.12, 7.61], [-7.79, 0.0, 9.46], [-7.79, 2.25, 11.3], [-5.84, 1.12, 11.84], [-7.78, 2.25, 13.57], [-5.84, 1.12, 14.18], [-7.78, 0.0, 16.07], [-7.78, 2.25, 17.96], [-5.84, 1.12, 18.56], [-7.78, 2.25, 20.29], [-5.84, 1.12, 20.88], [-7.74, -0.01, 22.79], [-7.79, 2.28, 24.56], [-6.99, 0.6, 25.93], [-3.89, 2.25, 7.05], [-1.95, 1.12, 7.61], [-3.89, 0.0, 9.46], [-3.9, 2.25, 11.3], [-1.95, 1.12, 11.84], [-3.89, 2.25, 13.57], [-1.95, 1.12, 14.18], [-3.89, 0.0, 16.07], [-3.89, 2.25, 17.96], [-1.95, 1.12, 18.56], [-3.89, 2.25, 20.29], [-1.95, 1.13, 20.9], [-3.98, 0.01, 22.77], [-3.87, 2.22, 24.62], [-1.99, 1.01, 25.09], [-5.84, 5.62, 7.05], [-3.89, 4.49, 7.61], [-5.84, 3.37, 9.46], [-5.84, 5.62, 11.3], [-3.89, 4.49, 11.84], [-5.84, 5.62, 13.57], [-3.89, 4.49, 14.18], [-5.84, 3.37, 16.07], [-5.84, 5.62, 17.96], [-3.89, 4.49, 18.56], [-5.84, 5.62, 20.29], [-3.89, 4.49, 20.89], [-5.83, 3.37, 22.77], [-5.81, 5.59, 24.62], [-5.8, 3.33, 26.05], [-7.78, -4.5, 7.05], [-7.79, 4.49, 7.61], [-0.0, 0.0, 9.46], [-7.79, -4.5, 11.3], [-7.78, 4.49, 11.84], [-7.78, -4.49, 13.57], [-7.78, 4.49, 14.18], [0.0, 0.0, 16.07], [-7.78, -4.49, 17.96], [-7.78, 4.49, 18.56], [-7.78, -4.49, 20.29], [-7.78, 4.5, 20.89], [-9.69, 3.43, 22.76], [-7.89, -4.44, 24.7], [-5.8, -4.64, 26.03], [-1.95, 5.62, 7.05], [-7.79, -2.25, 7.61], [-1.95, 3.37, 9.46], [-1.95, 5.62, 11.3], [-7.78, -2.25, 11.84], [-1.95, 5.62, 13.57], [-7.78, -2.25, 14.18], [-1.95, 3.37, 16.07], [-1.95, 5.62, 17.96], [-7.78, -2.25, 18.56], [-1.95, 5.62, 20.29], [-7.78, -2.25, 20.9], [-1.96, 3.43, 22.82], [-1.85, 5.7, 24.65], [-7.72, -2.26, 25.89], [-1.95, -1.12, 7.05], [-1.95, 7.86, 7.61], [-3.89, 6.74, 9.46], [-1.95, -1.13, 11.3], [-1.95, 7.86, 11.84], [-1.95, -1.12, 13.57], [-1.95, 7.86, 14.18], [-3.89, 6.74, 16.07], [-1.95, -1.12, 17.96], [-1.95, 7.86, 18.56], [-1.95, -1.12, 20.29], [-1.94, 7.86, 20.89], [-3.86, 6.67, 22.77], [-1.98, -1.15, 24.43], [-1.96, 7.97, 25.17], [-2.07, 8.36, 36.26], [-8.05, -0.46, 36.27], [-7.14, 2.15, 36.26], [-3.16, 5.6, 36.38], [-1.57, 5.04, 34.1], [-3.49, 7.25, 34.1], [-4.44, 4.49, 34.1], [-8.36, 1.1, 34.03], [-2.16, 8.39, 31.8], [-8.04, -0.55, 31.8], [-7.09, 2.2, 31.8], [-3.17, 5.6, 31.8], [-1.61, 5.07, 29.52], [-3.52, 7.26, 29.59], [-4.44, 4.52, 29.57], [-8.4, 1.1, 29.51], [-2.14, 8.27, 27.09], [-7.91, -0.57, 27.3], [-6.95, 2.1, 27.37], [-3.35, 5.64, 27.32], [-4.02, 2.74, 36.26], [-2.21, 0.66, 36.27], [-1.3, 3.27, 36.26], [-5.11, -0.02, 36.38], [-3.52, -0.57, 34.1], [-5.43, 1.63, 34.1], [-6.39, -1.13, 34.1], [-2.52, 2.22, 34.03], [-4.11, 2.77, 31.8], [-2.2, 0.57, 31.8], [-1.25, 3.33, 31.8], [-5.11, -0.02, 31.8], [-3.45, -0.55, 29.61], [-5.48, 1.63, 29.57], [-6.34, -1.13, 29.47], [-2.49, 2.19, 29.55], [-4.15, 2.94, 27.47], [-2.08, 0.84, 27.03], [-1.28, 3.47, 27.39], [-4.84, 0.13, 27.41], [-5.96, -2.87, 36.26], [-6.1, 5.16, 36.27], [-3.25, -2.35, 36.26], [-7.05, -5.64, 36.38], [-7.41, 3.92, 34.1], [-7.38, -3.98, 34.1], [-0.55, -0.01, 34.1], [-4.46, -3.39, 34.03], [-6.05, -2.85, 31.8], [-6.09, 5.07, 31.8], [-3.2, -2.29, 31.8], [-7.06, -5.64, 31.8], [-7.41, 3.89, 29.56], [-7.35, -4.0, 29.49], [-0.57, -0.01, 29.58], [-4.48, -3.35, 29.53], [-6.17, -3.02, 27.26], [-6.23, 4.96, 27.44], [-3.33, -2.33, 27.15], [-7.01, -5.85, 27.31]], "largest_force_eV_per_A": 0.041}, "notes_on_the_results": {"warnings": ["The slab of Sm₂O₂S carries a field, by which its levels are put 0.14 eV lower at the interface than in its middle. The values are less sure for that.", "The joined cell has rearranged, moving an atom of O in Sm₂O₂S by 2.4 Å, and another search could end elsewhere."]}, "run_times": ["structure search with the learned potential PET-MAD and D3 (165 atoms): 324 s on 16 vCPUs (Intel Xeon).", "r²SCAN+rVV10 potentials and edges of a bulk crystal in our DFT code (5 atoms): 7 s on 16 vCPUs (AMD EPYC).", "HSE06 band edges of a bulk crystal in our DFT code (5 atoms): 22 s on 16 vCPUs (AMD EPYC).", "r²SCAN+rVV10 relaxation of a slab in our DFT code, 3 runs (60 to 165 atoms): 41 to 663 s each on 16 vCPUs (AMD EPYC).", "r²SCAN+rVV10 single point of a slab in our DFT code (165 atoms): 215 s on 60 vCPUs (AMD EPYC).", "r²SCAN+rVV10 single point of a slab in our DFT code, 2 runs (60 to 105 atoms): 38 to 95 s each on 16 vCPUs (AMD EPYC)."]}